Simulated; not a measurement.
{"material": "Fm-3m TiC(100) on Fm-3m CoO(100)", "family": "metals on semiconductors and insulators", "design": {"substrate": "CoO", "film": "TiC", "fit": 1}, "method": "One abrupt interface between two stoichiometric slabs in vacuum, at 0 K, with the film strained to the substrate. Indices are on the axes of each space group's standard setting. Each crystal was relaxed beforehand in r²SCAN+rVV10 in VASP. The learned potential PET-MAD ranked its faces and endings, and with D3 chose the arrangement, and but for magnetic metals and some other magnets set the film's thinning and inner displacements and each slab's far face, which DFT holds as they are. r²SCAN+rVV10 in our DFT code (PAW, 480 eV, dipole correction) relaxed up to 6 Å on each side of the interface, and the same atoms of each slab alone, for up to three pairs of endings. The values are those of the pair with the highest work of separation less the cost of its two cuts, which is the potential's less what the bare slabs gain in DFT. Band edges are those of the unstrained bulk crystals in HSE06, plus any spin–orbit shift from r²SCAN in VASP, lined up by the atoms' potentials in each slab's middle, and followed to the interface along any field there.", "check_against_measurements": {"summary": "The barriers were compared with published measurements on 249 pairs, whatever face was measured and with a pair's two barriers related by its measured gap, and were 0.45 eV off for electrons and 0.53 for holes (root mean square), with the largest misses on wide gaps. Their differences between two substrates under one metal beat predicting none, though for electrons only narrowly without the gaps of over 5 eV, but those between two metals on one substrate didn't: they were 0.44 eV off against 0.38, though 70% of those measured at 0.2 eV or more had the right sign. The works were compared with those of 62 pairs, mostly from liquid drops on ceramics or glass and then raised by 28% (the median by which the solid metals' calculated surface energies exceed their liquids' measured surface tensions), and were 0.76 J/m² too high on average, most of all on nitrides, SiC and diamond, and their differences were worse than predicting none (1.04 against 0.54 J/m²). The dipole is unchecked. Where two metals' barriers were calculated to differ by 0.65 eV or more, the measured difference was typically a third of that, so a ranking of metals is the calculation's, and may not hold in real contacts. The 25 electron barriers that were calculated at 0.6 eV or less, with 1.5 eV or more for holes, were 0.5 eV too low on average. About a fifth of the library was added after this comparison: most of its magnets, ordered alloys and semimetals, every crystal of over 24 atoms, and those with Pr, Nd or a noble gas. Eleven electron barriers with those metals, seven of them Cr's, were then 0.77 eV off, or 0.43 without Cr on BN, which was 2.2 eV too low. Three more were stopped unfinished.", "properties": {"electron barrier": {"bar": "missed, with an error in a change of substrate of 0.63 eV, against a bar of 0.40 and 1.31 for predicting no change", "least_change_taken_as_resolved": "0.65 eV"}, "hole barrier": {"bar": "missed, with an error in a change of substrate of 0.80 eV, against a bar of 0.40 and 1.71 for predicting no change", "least_change_taken_as_resolved": "0.8 eV"}}, "failed": {"a barrier's change between two metals on one substrate": "an error of 0.44 eV, against a bar of 0.40 and 0.38 for predicting no change", "work of separation": "an error in a change of 1.04 J/m², against a bar of 0.45 and 0.54 for predicting no change"}}, "warnings": ["HSE06 can miss a magnet's gap by over 1 eV. It makes those of iron(III)'s and chromium(III)'s oxides too wide, and those of manganese(II)'s compounds too narrow.", "Nothing tests how far the two crystals would react in time, or whether this interface could be grown. Other faces, endings or oxygen contents can give very different values."], "caution": "Some of these results are doubtful; see the notes after them.", "substrate": {"formula": "CoO", "space_group": "Fm-3m", "lattice_lengths_A": [4.215, 4.215, 4.215], "face": "(100)", "cells_in_the_ending": 1, "outer_planes_before_relaxing": "Co₂O₂, Co₂O₂ at 2.1 Å", "on_the_relaxed_bare_face": "each element's outermost atom lies at a depth of 0.0 Å for O and 0.0 Å for Co", "space_group_note": "The group is that without the spins. The cell was relaxed in a magnetic order of lower symmetry.", "hse06_gap_eV": 3.61, "r2scan_rvv10_gap_without_spin_orbit_coupling_eV": 0.82, "spin_orbit_coupling_included": false, "bare_ionisation_energy_eV": 5.26, "bare_electron_affinity_eV": 1.65}, "film": {"formula": "TiC", "space_group": "Fm-3m", "lattice_lengths_A": [4.326, 4.326, 4.326], "face": "(100)", "cells_in_the_ending": 1, "outer_planes_before_relaxing": "TiC, TiC at 2.2 Å", "on_the_relaxed_bare_face": "each element's outermost atom lies at a depth of 0.0 Å for C and 0.1 Å for Ti", "note": "The lattice lengths are the unstrained crystal's, and the bare levels the strained film's.", "bare_work_function_eV": 4.57}, "fit": "2 cells of TiC(100) on 1 of CoO(100), with [011] along [011], in 17.8 Å² and 68 atoms; the film is strained by −2.5% and −2.6% in the plane and +1.4% along its normal", "values": {"electron_barrier_eV": 2.02, "hole_barrier_eV": 1.6, "work_of_separation_J_per_m2": 3.08, "shortest_distance_across_A": 2.05, "interface_dipole_eV": 0.9}, "standard_errors": {}, "definitions": {"electron_barrier_eV": "The substrate's conduction edge less the Fermi level.", "hole_barrier_eV": "The Fermi level less the substrate's valence edge.", "work_of_separation_J_per_m2": "The energy to part the interface into two relaxed slabs, with the film still strained.", "shortest_distance_across_A": "The shortest distance between an atom of the substrate and one of the film.", "interface_dipole_eV": "How far joining raises the film's levels against the substrate's, from where a common vacuum level puts them."}, "search": ["the learned potential PET-MAD, with D3's dispersion, relaxed 32 placings, and has a work of separation of 2.77 J/m² for this one", "CoO ends, before relaxing and in one cell of its face, in Co₂O₂, Co₂O₂ at 2.1 Å", "TiC ends, before relaxing and in one cell of its face, in TiC, TiC at 2.2 Å", "the potential has no spin, and was given Mg in place of Co"], "other_endings": [], "bonding": "shortest distance across 2.05 Å (C–Co, the film's atom first); contacts within 1.17 times their covalent radii and 0.7 Å of both atoms' shortest: C–Co 11.3 per nm² at 2.05 Å, Ti–O 11.3 per nm² at 2.16 Å", "magnetism": ["bulk CoO is antiferromagnetic, with 2.6 µB on Co, which came lowest from 3 collinear starts in VASP's r²SCAN before it was relaxed; longer and non-collinear orders weren't tried, and the real crystal's may differ", "in our DFT code's spheres, which differ from VASP's, its magnetic atoms nearest the interface have 2.4 µB on Co, against 2.5 µB on Co at the bare face; inside the slab they have 2.5 µB on Co", "CoO's cells are counted as magnetic ones, and its slab's moments needn't cancel", "with spins started as in the bulk, the joined cell has 0.0 µB, and its parts 0.0"], "moments_of_the_structures_atoms_bohr_magnetons": [2.48, 0.04, -2.48, -0.04, 2.5, -0.02, -2.5, 0.02, 2.48, 0.0, -2.48, -0.0, 2.49, -0.0, -2.49, 0.0, 2.5, 0.0, -2.5, -0.0, 2.5, -0.0, -2.5, 0.0, 2.5, -0.0, -2.5, 0.0, 2.5, -0.0, -2.5, 0.0, 2.5, -0.0, -2.5, 0.0, 2.5, -0.0, -2.5, 0.0, 2.39, -0.04, -2.39, 0.04, -0.0, -0.0, -0.0, -0.0, -0.0, -0.0, -0.0, -0.0, 0.01, -0.0, -0.01, 0.03, 0.0, 0.0, 0.0, 0.0, 0.0, 0.0, 0.0, 0.0, -0.01, 0.0, 0.01, -0.03], "structure": {"cell_A": [[2.982, 0.0, 0.0], [0.0, 5.957, 0.0], [0.0, 0.0, 48.0]], "symbols": "Co O Co O Co O Co O Co O Co O Co O Co O Co O Co O Co O Co O Co O Co O Co O Co O Co O Co O Co O Co O Co O Co O Ti C Ti C Ti C Ti C Ti C Ti C Ti C Ti C Ti C Ti C Ti C Ti C", "substrate_atoms": 44, "positions_from_the_learned_potential_A": [[2.98, 2.95, 6.94], [1.49, 4.44, 6.92], [2.98, 5.93, 6.94], [1.49, 1.46, 6.92], [1.49, 4.44, 9.02], [2.98, 5.93, 9.04], [1.49, 1.46, 9.02], [2.98, 2.95, 9.04], [2.98, 5.93, 11.11], [1.49, 1.46, 11.12], [2.98, 2.95, 11.11], [1.49, 4.44, 11.12], [1.49, 1.46, 13.2], [2.98, 2.95, 13.2], [1.49, 4.44, 13.2], [2.98, 5.93, 13.2], [2.98, 2.96, 15.31], [1.49, 4.45, 15.31], [2.98, 5.93, 15.31], [1.49, 1.47, 15.31], [1.49, 4.45, 17.41], [2.98, 5.94, 17.41], [1.49, 1.47, 17.41], [2.98, 2.96, 17.41], [2.98, 5.94, 19.52], [1.49, 1.47, 19.52], [2.98, 2.96, 19.52], [1.49, 4.45, 19.52], [1.49, 1.48, 21.63], [2.98, 2.97, 21.63], [1.49, 4.46, 21.63], [2.98, 5.95, 21.63], [0.0, 2.97, 23.72], [1.49, 4.46, 23.7], [0.0, 5.94, 23.72], [1.49, 1.48, 23.7], [1.49, 4.46, 25.8], [0.0, 5.95, 25.78], [1.49, 1.48, 25.8], [0.0, 2.97, 25.78], [0.0, 5.95, 27.9], [1.49, 1.48, 27.86], [0.0, 2.97, 27.9], [1.49, 4.46, 27.86], [0.0, 5.94, 40.97], [1.5, 1.48, 41.08], [1.5, 1.48, 38.85], [0.0, 5.94, 38.87], [0.0, 5.94, 36.68], [1.5, 1.47, 36.69], [1.5, 1.48, 34.5], [0.0, 5.94, 34.5], [0.0, 5.95, 32.32], [1.49, 1.47, 32.3], [1.5, 1.48, 30.16], [0.0, 5.94, 30.13], [0.0, 2.96, 40.97], [1.5, 4.45, 41.08], [1.5, 4.46, 38.85], [0.0, 2.96, 38.87], [0.0, 2.97, 36.68], [1.5, 4.45, 36.69], [1.5, 4.46, 34.5], [0.0, 2.96, 34.5], [0.0, 2.97, 32.32], [1.49, 4.45, 32.3], [1.49, 4.46, 30.16], [0.0, 2.97, 30.14]], "relaxed_positions_A": [[2.98, 2.95, 6.94], [1.49, 4.44, 6.92], [2.98, 5.93, 6.94], [1.49, 1.46, 6.92], [1.49, 4.44, 9.02], [2.98, 5.93, 9.04], [1.49, 1.46, 9.02], [2.98, 2.95, 9.04], [2.98, 5.93, 11.11], [1.49, 1.46, 11.12], [2.98, 2.95, 11.11], [1.49, 4.44, 11.12], [1.49, 1.46, 13.2], [2.98, 2.95, 13.2], [1.49, 4.44, 13.2], [2.98, 5.93, 13.2], [2.98, 2.96, 15.31], [1.49, 4.45, 15.31], [2.98, 5.93, 15.31], [1.49, 1.47, 15.31], [1.49, 4.45, 17.41], [2.98, 5.94, 17.41], [1.49, 1.47, 17.41], [2.98, 2.96, 17.41], [2.98, 5.94, 19.52], [1.49, 1.47, 19.52], [2.98, 2.96, 19.52], [1.49, 4.45, 19.52], [1.49, 1.48, 21.63], [2.98, 2.97, 21.63], [1.49, 4.46, 21.63], [2.98, 5.95, 21.63], [0.0, 2.97, 23.75], [1.49, 4.46, 23.74], [0.0, 5.95, 23.75], [1.49, 1.48, 23.74], [1.49, 4.46, 25.84], [0.0, 5.95, 25.86], [1.49, 1.48, 25.84], [0.0, 2.97, 25.86], [0.0, 5.93, 28.03], [1.49, 1.48, 27.92], [0.0, 2.96, 28.03], [1.49, 4.46, 27.92], [0.0, 5.95, 40.92], [1.5, 1.48, 41.03], [1.5, 1.48, 38.8], [0.0, 5.95, 38.82], [0.0, 5.95, 36.63], [1.5, 1.48, 36.64], [1.49, 1.48, 34.45], [0.0, 5.95, 34.45], [0.0, 5.95, 32.26], [1.49, 1.48, 32.26], [1.49, 1.48, 30.07], [0.0, 5.95, 30.08], [0.0, 2.97, 40.92], [1.5, 4.46, 41.03], [1.5, 4.46, 38.8], [0.0, 2.97, 38.82], [0.0, 2.97, 36.63], [1.5, 4.46, 36.64], [1.49, 4.46, 34.45], [0.0, 2.97, 34.45], [0.0, 2.97, 32.26], [1.49, 4.46, 32.26], [1.49, 4.46, 30.07], [0.0, 2.97, 30.08]], "largest_force_eV_per_A": 0.078}, "notes_on_the_results": {"known_limit": "Against measurements of liquid metals on crystals with a gap, this method's works of separation did worse than predicting no change. They are those of ideal, clean faces, and can be many times the measured ones, above all on diamond, SiC and nitrides. Our DFT code often warns that a k-mesh, which is shifted off Γ, lacks the crystal's symmetry. For 107 bulk crystals with that warning, the HSE06 gaps were within 0.1 eV of VASP's. Its effect on the slabs is untested. ", "warnings": ["CoO's d shells can be filled in several ways of nearly equal energy, and no lower one was sought, in the bulk or in a slab. Its gap and the work are less sure for that."]}, "run_times": ["structure search with the learned potential PET-MAD and D3 (68 atoms): 98 s on 16 vCPUs (AMD EPYC).", "r²SCAN+rVV10 potentials and edges of a bulk crystal in our DFT code (4 atoms): 25 s on 16 vCPUs (AMD EPYC).", "HSE06 band edges of a bulk crystal in our DFT code (4 atoms): 16 s on 16 vCPUs (Intel Xeon).", "r²SCAN+rVV10 relaxation of a slab in our DFT code, 3 runs (24 to 68 atoms): 40 to 662 s each on 16 vCPUs (AMD EPYC, Intel Xeon).", "r²SCAN+rVV10 single point of a slab in our DFT code, 3 runs (24 to 68 atoms): 37 to 344 s each on 16 vCPUs (AMD EPYC, Intel Xeon)."]}